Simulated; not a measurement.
{"film": "amorphous In–Ga–Zn oxide (In:Ga:Zn = 3:2:1)", "defect": "one F in place of an O", "series": "F atoms in place of O in amorphous In–Ga–Zn oxide (In:Ga:Zn = 3:2:1), from site to site", "method": "Plane-wave PAW DFT in our DFT code, at the one k-point (¼, ¼, ¼) and at the film's own fixed lattice. r²SCAN found the structures, with the middle of a smooth cutoff at 330 eV in the searches and then at 540 eV. HSE06, DD-PBE0 and HISS are single points at those structures, at 510 eV. DD-PBE0 has 1/ε∞ = 0.267 of exact exchange, by the film's calculated ε∞, and HISS is a double range-separated hybrid. An even number of electrons was relaxed without spin, and then tested for a lower magnetic state in r²SCAN, but not in the hybrids. \"HSE06, relaxed\" is no single point, but has each structure converged again in HSE06. At each charge DFT relaxed starting structures about the site. Where a first round of those gave a form of the wanted sort, with an even number of electrons, a learned potential proposed more. The lowest form of that sort was taken, which needn't be the lowest in the cell. Where hops were searched, it then settled, step by step, into any lower minimum that it reaches with its charge kept, either over less than 0.2 eV or, if that minimum is no hop away, by a way no higher than its lowest hop. The film wasn't annealed about it. At +1 it's the ion F⁻ at the chosen O's site, or within 2.5 Å of it. At −1, r²SCAN searched for a form that traps two further electrons on metals, of which one lies within 4.2 Å of that site or of the ion. Where there is none, or the level (+1/−1) lies over the conduction edge, it's a shallow donor as far as this search shows, and any such trap is at most metastable. Its starts had the ion at or beside its site, so that form and level are for an ion that has had no time to diffuse away. Parting into a neutral vacancy and a distant ion is often lower, and is estimated apart, where both were calculated. That adds the vacancy's formation energy to that of the added ion that is its cell's lowest in r²SCAN, with no interaction or barrier. Charge 0 wasn't searched, since all three traps of one electron that we tested gave it to the band in a larger cell. A hop moves the defect by over 1.5 Å, or changes which anions are bonded to each other. It keeps its charge all the way, and in r²SCAN has a barrier back of at least 0.15 eV. Ways on which the charge leaves for a band weren't aimed at, and don't count. A move of under 2.5 Å counts only if the ion both loses a metal and gains one. Changing places with an O was hardly searched. A hop may only cross the void that it's in, and leaving that can take several times as much, so the lowest doesn't show how mobile it is. Its hops were aimed at places between the film's atoms. Most leave its own site vacant, though an O may move in. Those by way of a second vacancy, which may be far lower, weren't searched. A hop's barrier is r²SCAN's highest saddle over the start, with no zero-point energy or correction for images. Where it has several, those within 0.1 eV of that one were tested too, and some lower ones, as where its prefactor is large. Its rate adds the waiting time over any of them that lengthens the wait by a quarter or more in some method. An untested one may still be the slowest. A rate is along that one way, and counts no time in any minimum but the start. A hop's end may fall further. A single hop may be undone, so these aren't the activation energies of diffusion. Climbing-image nudged elastic bands (NEBs) ran towards the likeliest neighbouring minima. A saddle was sought at each hump, and any that converged was relaxed down both sides, until saddles, or NEBs with no hump, joined the two ends, or a few rounds had run. The lowest hops found are given, with each sort of end in turn. Rates are from harmonic transition-state theory with quantum modes and no thermal expansion, times Skodje and Truhlar's tunnelling factor for a parabolic barrier. A prefactor is one saddle's rate divided by exp(−barrier/kT), so it includes the zero-point energy, which the barrier leaves out. Every method's rate has r²SCAN's prefactor, in which any other mode within 15 cm⁻¹ of zero counts as 15. The modes are the whole cell's, at the lower cutoff. Structures and charges are r²SCAN's. A way that was still unjoined after a few rounds of NEBs was dropped, unless those put it under every joined hop, in which case more were run. In, Ga and Zn count as bonded to O, F or N within 2.65, 2.35 and 2.5 Å, and to Cl within 0.35 more. Two anions are bonded within 2.1 Å, or 2.3 with Cl. A metal's count of O leaves out an added O₂. Its bond to O is broken or made if it passes that length by 0.15 Å on both sides.", "film's_making": "The film is modelled by 8 cubic, periodic and stoichiometric cells of 174 atoms, with no surface and no hydrogen of their own. A learned potential cooled each from a melt, at 10 K/ps from 1,900 to 700 K, at no pressure. r²SCAN relaxed the cells to zero pressure, though a cube keeps a shear stress of about 1 GPa, and aged them: it put a vacancy (neutral, and +2) or a proton at each O, or a hydride beside each metal atom, relaxed, undid that and relaxed again, and kept any form that was over 0.04 eV lower with no O–O or metal–metal bond. A wider search can still find lower ones. A sputtered or ALD film isn't made so, and its structure may differ.", "known_errors": "At 14 sites of seven such defects in two compositions, r²SCAN's search was repeated with about twice the starts and paths. Two, of F and Cl in an O's place, found lower starts and hadn't ended. Of the others' 14 lowest barriers, eight stayed within 0.05 eV, and six fell, by 3 to 23%, so a lower hop is often missed. Converged again in cells four times as large, in r²SCAN at the lower cutoff, 13 barriers moved by 0.06 eV (root mean square; 4% of their mean), and one of them by about 20%. Another, which moves 26 atoms, didn't converge there. At the same structures, 94 r²SCAN barriers, none of them O₂'s, differed in VASP by 0.05 eV (root mean square; 4% of their mean), and the oxide ion's by 9%. Against the RPA at the same structures, 131 barriers of F, Cl, N₂ and the oxide ion differed by 8% in r²SCAN, 4% in HSE06, 5% in DD-PBE0 and 14% in HISS (root mean squares, over their mean of 1.3 eV). These defects' prefactors weren't tested, and nor was the harmonic approximation.", "lab_check": "We know of no measured barrier or rate that is surely this defect's, so these values are unchecked.", "cell": {"atoms": "In36 Ga24 Zn12 O102", "side_Å": 13.09, "film's_density_g/cm³": 6.15}, "site": "cell 6, site 150 (InGaZn), an O that was chosen at random, apart from its cell's others", "charges": [{"charge": "+1", "start": {"it_is": "a fluoride ion", "its_anions": [{"atom": "F", "its_metals_(and_how_many_O_each_has)": "Ga at 1.93 Å (4 O), Zn at 1.97 Å (3 O), In at 2.40 Å (4 O)", "Bader_charge_e": -0.79}]}, "search": "18 relaxations at neighbouring places, 13 NEBs and 12 saddles, some of which may be the same", "hops": [{"hop": "F moves to another place", "its_move_Å": 2.74, "its_metals": {"kept": "In", "lost": "GaZn", "gained": "In2"}, "from_its_site_at_the_start_and_the_end_Å": [0.2, 2.6], "an_O_ends_within_1_Å_of_where_it_was": false, "saddles_on_the_way": 1, "film's_change": {"furthest_move": "F by 2.74 Å", "move_over_0.5_Å": "1 F, 7 O, 1 In and 1 Zn", "bonds_broken": "5 In–O and 1 Zn–O", "bonds_made": "1 In–O and 2 Zn–O"}, "saddle": {"its_unstable_mode_moves_most": "F", "its_anions": [{"atom": "F", "its_metals_(and_how_many_O_each_has)": "In at 2.15 Å (4 O), Zn at 2.20 Å (3 O), In at 2.24 Å (4 O), In at 2.60 Å (4 O)", "Bader_charge_e": -0.8}], "atoms_within_3.5_Å_of_the_moving_F_xyz": "F 0.00 0.00 0.00; In 0.26 1.74 -1.24; Zn -0.27 -2.15 0.33; In 2.16 -0.27 0.51; O -0.22 -1.42 2.06; O -2.21 1.08 0.51; O 1.51 -2.00 -0.49; In -1.46 0.19 2.14; O 1.83 1.86 0.21; O -1.54 0.85 -2.12; O 1.21 0.42 -2.57; Ga -2.93 0.33 -1.05"}, "end": {"it_is": "a fluoride ion", "its_anions": [{"atom": "F", "its_metals_(and_how_many_O_each_has)": "In at 2.18 Å (4 O), In at 2.22 Å (4 O), In at 2.26 Å (4 O)", "Bader_charge_e": -0.8}]}, "end_over_the_start_eV": {"r²SCAN": 1.27, "HSE06": 1.29, "DD-PBE0": 1.3, "HISS": 1.37, "HSE06, relaxed": 1.27}, "barrier_eV": {"r²SCAN": 1.52, "HSE06": 1.55, "DD-PBE0": 1.56, "HISS": 1.59}, "barrier's_range_across_methods": {"eV": 0.07, "percent_of_their_mean": 4}, "notes": ["At the saddle, a run in relaxed HSE06 failed.", "It has no rates, as the start or the saddle has another imaginary mode, or the saddle none."]}], "barriers_of_the_other_hops_that_were_found,_in_r²SCAN_at_the_lower_cutoff_eV": [1.53, 1.59, 2.08, 2.88], "notes": ["r²SCAN's search also met a minimum 0.17 eV under the start, with the defect 3.1 Å away and 2 of the atoms moved by over 0.5 Å."]}], "note_on_the_runs": "A run of rough relaxations has up to four, with the time of all and the steps of the longest.", "run_times": ["rough r²SCAN relaxations of a search, in our DFT code, 5 runs (174 atoms): 568 to 984 s each on 4 vCPUs (AMD EPYC).", "rough r²SCAN bands, with their saddles and descents, in our DFT code, 13 runs (174 atoms): 212 to 3,235 s each on 4 vCPUs (AMD EPYC, AMD EPYC 9755, Intel Xeon).", "r²SCAN saddle search and single point, in our DFT code (174 atoms): 306 s on 8 vCPUs (AMD EPYC 9755).", "single points in HSE06, DD-PBE0, HISS, with the search for lower states, in our DFT code, 2 runs (174 atoms): 41 to 44 s each on one H100.", "r²SCAN relaxation and single point, in our DFT code (174 atoms): 236 s on 8 vCPUs (AMD EPYC 9755).", "HSE06 relaxation and single point, in our DFT code (174 atoms): 28 s on one H100.", "the whole cell's rough r²SCAN force constants, by finite differences, in our DFT code, 2 runs (174 atoms): 221 s each on one H100."]}